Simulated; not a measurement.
{"formula": "Rb3Cm(PO4)2", "space_group": "P-3m1", "property": "altermagnetism and spin splitting", "method": {"name": "r²SCAN", "program": "dft", "known_error": "Its classing of a given order agreed with a second analysis for all 137 antiferromagnets in our tests, so it is as sure as the calculated order and structure."}, "notes": ["These values belong to the calculated collinear order, which may well not be the real one, and another order would have others.", "The values leave out spin–orbit coupling.", "The remaining notes are on the crystal's structure and ground state.", "Nearly all the compounds of Cm from which the hull is built are copies of like elements' compounds, so a missing competing phase is likelier than usual.", "The gap in r²SCAN is typically 20 to 30% too narrow, by our tests.", "With spin–orbit coupling a gap in r²SCAN is usually too narrow, so it needn't be nearer the real one than the gap without.", "r²SCAN can choose the wrong magnetic order, or give one to a crystal that really has none."], "caution": "The crystal's structure or ground state is in some doubt; see the notes after the results.", "structure": {"cell": {"a": 5.801, "c": 8.104}, "sites": [["Rb", "1a", 0, 0, 0], ["Rb", "2d", "1/3", "2/3", 0.2555], ["Cm", "1b", 0, 0, 0.5], ["P", "2d", "1/3", "2/3", 0.7357], ["O", "2d", "1/3", "2/3", 0.9222], ["O", "6i", 0.1883, 0.8117, 0.6681]], "relaxed_in": "r²SCAN", "starting_structure": "a guess, made by putting other elements into another crystal's structure, with its cell estimated from like compounds, by learned potentials and a fit to DFT's volumes"}, "values": {"is_altermagnet": false, "largest_spin_moment_within_a_sphere_μB": 6.41}, "ground_state": {"method": "r²SCAN", "program": "dft", "energy_above_hull_meV_per_atom": 0, "magnetic_order": "antiferromagnetic", "kind_of_order_is_decided_in_this_method": false}, "notes_on_the_results": {"notes": ["In the calculated order, spins are opposed in 2/3 of the Cm–Cm pairs at 5.80 Å and in none at 8.10 Å. The real crystal's pattern can be another.", "It isn't an altermagnet, since a translation takes one spin's atoms to the other's, which makes the two spins' bands the same at every k-point. None of the orders that were searched is one.", "The remaining notes are on the crystal's structure and ground state.", "The magnetic order is undecided, since the lowest states are too close to rank with confidence.", "The gap depends on the order: in r²SCAN and on the same k-points, another state, with a net moment of 7.0 μB per formula unit, has a gap that is 0.06 eV narrower."]}}